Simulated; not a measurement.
{"series": "Thermal ALD from Ni(iPr-dad)2 and SiH4", "what_changes": "the film or its face", "about": "These values are gathered from the members' own records, and the series may have further members that aren't given here. A pair of members is compared in the methods that have both. The methods disagree on it if two put it in opposite orders, each by more than any stated margin, and it's otherwise too close to tell if one is within that margin. Signs are counted likewise. A percentage is null where the mean size is within the margin. Agreement between methods doesn't show that they're right.", "quantities": [{"quantity": "the lowest temperature at which the precursor by itself goes on depositing its metal, or a carbide, nitride, oxide or phosphide of it, in K", "methods_and_checks": ["Our own mean-field simulations of thermal ALD on one face of the film, every 25 °C from 50 to 650 °C, with rate constants from plane-wave DFT: rev-vdW-DF2's structures and vibrations, and each functional's single points. Doses are 10 Pa of the precursor for 2 s and 100 Pa of each co-reactant for 10 s. optB88-vdW is close kin to rev-vdW-DF2, and RPBE has no dispersion, which can give a molecule a false barrier to landing. The model has only the film's own surface and buries free carbon only where a quantity says so, so it can miss the decomposition that ends a real window. It assumes that by-products never return, so that an uphill cycle can run, that a dose of Si or B limits itself, and that just one layer of a compound film can react in a cycle, and mixes freely. It also assumes that H and a co-reactant's own species don't crowd the precursor's, though in DFT's layers they do. Many windows rest on that, so a note gives rev-vdW-DF2's value with shared crowding where it differs. Each cycle has its own list of steps, whose choice can change a carbon-bearing precursor's growth hundreds of times, and decide whether there is any. A full layer can jam, since a step's products need their whole size in it, which can give a false lack of growth. Growth can be very sensitive to those sizes: making one residue 7% smaller cut one cycle's a hundredfold, and giving fragments that differ only in H their own sizes, in place of one, moved some onsets by over 200 K, in several functionals alike. Growth counts as the film's where it's near its composition, the precursor doesn't go on depositing with its residues, and no one foreign solid stays favoured, with over one atom a nm² of its foreign elements on the face, through all the doses (in unlimited growth, the precursor's) of the last cycle, or of most of the last ones where they swing. One usually is after some dose, so a real film may be impure. Growth doesn't count as self-limited where a longer dose of the precursor, or of a co-reactant with Al or Zn, was found to raise the deposit steeply, to several layers. All four functionals put every checked deposition from a halide, a carbonyl or RuO4 too far uphill, by about half of its enthalpy's mean size, so a lack of growth, or etching, may be false even where they agree. This model missed our pass mark against published processes (70% of each outcome right, and temperatures within 50 K, better than guessing their median and 75% in order). So did an earlier version, whose cases guided its changes. It ran at its own doses, on flat faces, and is fitted to no case, but wasn't built blind to any. Growth counted, self-limited or not, at any temperature that the paper tried, unless one foreign solid stayed favoured. The figures are rev-vdW-DF2's. Its new cases are too few for a pass. Of 6 processes that grew the metal, it grew it in 3, but all of those are just old cases with one more dose. In 6 that grew an oxide or a nitride, it grew no metal, but nothing else either. For 7 precursors, its temperatures of decomposition were a mean 219 K from the published ones (42% of the absolute temperature; +162 K with its sign), or 120 K (23%; +40 K) if their carbon can become graphite, against 85 K for guessing their median. Many of the published ones are only upper bounds, and one is disputed. On the old cases, which are no test of the changes, it grew the metal in 19 of the 24 that did (RPBE in 4, and rev-vdW-DF2 in 2 if every adsorbate crowds every other), and wrongly in 3 of the 11 that didn't. It was off by 78 K (16%; +58 K) in 18 lowest reported temperatures of growth, against 47 K for guessing, and by 267 K (50%; +255 K) in 8 of decomposition, or 126 K (24%; +37 K) with graphite, against 86 K. Temperatures outside 50 to 650 °C count as those ends, and without graphite 9 of the 15 precursors didn't decompose below 650 °C. Most of the processes that grew the metal burn the ligands of Ru, Rh or Ir, and none confirms the model's growth from a chloride, or of a silicide or an aluminide. The model also missed our pass mark on published processes for Co, Cu, Ni, Pt, W and four nitrides, with no silicide or aluminide among them. They were listed beforehand, but the model was then changed after runs on closely related cycles, and a few weren't calculated. In rev-vdW-DF2 it grew the metal in 13 of 15 that did (7 if every adsorbate crowds every other, and 4 in RPBE), though two of those were only a Cu precursor's own decomposition. The count stayed at 13 until more of nitrogen's steps were added, which made it 14, but that came after these results had been seen, so the gain is no test. It grew the metal in just 2 of 12 more that had been set aside as poorer tests. It grew a conducting nitride in 2 of 10 that did, and only from 450 °C. Of 28 that gave an oxide, another nitride or nothing, it wrongly grew the conductor in 11 (4 with that crowding), and nothing in 14. With O₂ or O₃ as the only co-reactant, all 12 processes of Co, Cu, Ni and W really gave oxides, but it gave the metal in 7. It was off by a mean 122 K (23% of the absolute temperature; +89 K with its sign) in 11 lowest reported temperatures of growth, most of all on the nitrides, against 79 K for guessing their median. In 11 temperatures of decomposition, many only bounds and none on Cu or Ni, it was off by 264 K (51%; +264 K), or 135 K (26%; +84 K) with graphite, against 66 K. Those figures count as 650 °C the 2 that didn't grow below that, and the 7 that didn't decompose (1 with graphite)."], "members": [{"member": "NiSi(010)", "note": "With shared crowding, none. Any metal from the precursor by itself grows at this compound face's rates, though it would soon cover the face, so such growth may be false. The precursor's carbon has no sink in the model's main runs, so any that stays shuts the face, and limits the growth by assumption. A lack of deposition by the precursor alone, or a window's upper end, is therefore no sign that it's stable. In the other limit, if its carbon can also become graphite with no barrier, which may be too easy, the precursor alone first goes on depositing at 625 °C in rev-vdW-DF2. Only bare C atoms and chains become graphite, so any other fragments can jam the face, and delay that by over 100 K. Near or below the simulated amounts of N*, DFT's layers rebuild the face or react, so their saturation is unsure, and a real face may go on reacting.", "rev-vdW-DF2": 748.0, "r²SCAN+rVV10": 823.0, "optB88-vdW": 873.0}, {"member": "NiSi(111)", "note": "No temperature can be given in r²SCAN+rVV10 and RPBE. With shared crowding, 673 K. Any metal from the precursor by itself grows at this compound face's rates, though it would soon cover the face, so such growth may be false. The precursor's carbon has no sink in the model's main runs, so any that stays shuts the face, and limits the growth by assumption. A lack of deposition by the precursor alone, or a window's upper end, is therefore no sign that it's stable. In the other limit, if its carbon can also become graphite with no barrier, which may be too easy, the precursor alone first goes on depositing at 375 °C in rev-vdW-DF2. Only bare C atoms and chains become graphite, so any other fragments can jam the face, and delay that by over 100 K.", "rev-vdW-DF2": 873.0, "optB88-vdW": 873.0}, {"member": "NiSi₂(111)", "note": "No temperature can be given in RPBE. With shared crowding, 723 K. Any metal from the precursor by itself grows at this compound face's rates, though it would soon cover the face, so such growth may be false. The precursor's carbon has no sink in the model's main runs, so any that stays shuts the face, and limits the growth by assumption. A lack of deposition by the precursor alone, or a window's upper end, is therefore no sign that it's stable. In the other limit, if its carbon can also become graphite with no barrier, which may be too easy, the precursor alone first goes on depositing at 400 °C in rev-vdW-DF2. Only bare C atoms and chains become graphite, so any other fragments can jam the face, and delay that by over 100 K.", "rev-vdW-DF2": 673.0, "r²SCAN+rVV10": 698.0, "optB88-vdW": 673.0}, {"member": "δ-Ni₂Si(100)", "note": "No temperature can be given in RPBE. With shared crowding, 523 K. Any metal from the precursor by itself grows at this compound face's rates, though it would soon cover the face, so such growth may be false. At 250 to 275 °C in optB88-vdW the deposit rises in step with the precursor's dose, though the precursor alone deposits almost nothing. That run has only the shared steps, and may crowd the precursor's own O, N or Si differently, so either result may be false. The precursor's carbon has no sink in the model's main runs, so any that stays shuts the face, and limits the growth by assumption. A lack of deposition by the precursor alone, or a window's upper end, is therefore no sign that it's stable. In the other limit, if its carbon can also become graphite with no barrier, which may be too easy, the precursor alone first goes on depositing at 225 °C in rev-vdW-DF2. Only bare C atoms and chains become graphite, so any other fragments can jam the face, and delay that by over 100 K.", "rev-vdW-DF2": 498.0, "r²SCAN+rVV10": 548.0}]}, {"quantity": "the lowest temperature at which one dose of the precursor by itself leaves a C atom a nm² in broken ligands, in K", "methods_and_checks": ["Our own mean-field simulations of thermal ALD on one face of the film, every 25 °C from 50 to 650 °C, with rate constants from plane-wave DFT: rev-vdW-DF2's structures and vibrations, and each functional's single points. Doses are 10 Pa of the precursor for 2 s and 100 Pa of each co-reactant for 10 s. optB88-vdW is close kin to rev-vdW-DF2, and RPBE has no dispersion, which can give a molecule a false barrier to landing. The model has only the film's own surface and buries free carbon only where a quantity says so, so it can miss the decomposition that ends a real window. It assumes that by-products never return, so that an uphill cycle can run, that a dose of Si or B limits itself, and that just one layer of a compound film can react in a cycle, and mixes freely. It also assumes that H and a co-reactant's own species don't crowd the precursor's, though in DFT's layers they do. Many windows rest on that, so a note gives rev-vdW-DF2's value with shared crowding where it differs. Each cycle has its own list of steps, whose choice can change a carbon-bearing precursor's growth hundreds of times, and decide whether there is any. A full layer can jam, since a step's products need their whole size in it, which can give a false lack of growth. Growth can be very sensitive to those sizes: making one residue 7% smaller cut one cycle's a hundredfold, and giving fragments that differ only in H their own sizes, in place of one, moved some onsets by over 200 K, in several functionals alike. Growth counts as the film's where it's near its composition, the precursor doesn't go on depositing with its residues, and no one foreign solid stays favoured, with over one atom a nm² of its foreign elements on the face, through all the doses (in unlimited growth, the precursor's) of the last cycle, or of most of the last ones where they swing. One usually is after some dose, so a real film may be impure. Growth doesn't count as self-limited where a longer dose of the precursor, or of a co-reactant with Al or Zn, was found to raise the deposit steeply, to several layers. All four functionals put every checked deposition from a halide, a carbonyl or RuO4 too far uphill, by about half of its enthalpy's mean size, so a lack of growth, or etching, may be false even where they agree. This model missed our pass mark against published processes (70% of each outcome right, and temperatures within 50 K, better than guessing their median and 75% in order). So did an earlier version, whose cases guided its changes. It ran at its own doses, on flat faces, and is fitted to no case, but wasn't built blind to any. Growth counted, self-limited or not, at any temperature that the paper tried, unless one foreign solid stayed favoured. The figures are rev-vdW-DF2's. Its new cases are too few for a pass. Of 6 processes that grew the metal, it grew it in 3, but all of those are just old cases with one more dose. In 6 that grew an oxide or a nitride, it grew no metal, but nothing else either. For 7 precursors, its temperatures of decomposition were a mean 219 K from the published ones (42% of the absolute temperature; +162 K with its sign), or 120 K (23%; +40 K) if their carbon can become graphite, against 85 K for guessing their median. Many of the published ones are only upper bounds, and one is disputed. On the old cases, which are no test of the changes, it grew the metal in 19 of the 24 that did (RPBE in 4, and rev-vdW-DF2 in 2 if every adsorbate crowds every other), and wrongly in 3 of the 11 that didn't. It was off by 78 K (16%; +58 K) in 18 lowest reported temperatures of growth, against 47 K for guessing, and by 267 K (50%; +255 K) in 8 of decomposition, or 126 K (24%; +37 K) with graphite, against 86 K. Temperatures outside 50 to 650 °C count as those ends, and without graphite 9 of the 15 precursors didn't decompose below 650 °C. Most of the processes that grew the metal burn the ligands of Ru, Rh or Ir, and none confirms the model's growth from a chloride, or of a silicide or an aluminide. The model also missed our pass mark on published processes for Co, Cu, Ni, Pt, W and four nitrides, with no silicide or aluminide among them. They were listed beforehand, but the model was then changed after runs on closely related cycles, and a few weren't calculated. In rev-vdW-DF2 it grew the metal in 13 of 15 that did (7 if every adsorbate crowds every other, and 4 in RPBE), though two of those were only a Cu precursor's own decomposition. The count stayed at 13 until more of nitrogen's steps were added, which made it 14, but that came after these results had been seen, so the gain is no test. It grew the metal in just 2 of 12 more that had been set aside as poorer tests. It grew a conducting nitride in 2 of 10 that did, and only from 450 °C. Of 28 that gave an oxide, another nitride or nothing, it wrongly grew the conductor in 11 (4 with that crowding), and nothing in 14. With O₂ or O₃ as the only co-reactant, all 12 processes of Co, Cu, Ni and W really gave oxides, but it gave the metal in 7. It was off by a mean 122 K (23% of the absolute temperature; +89 K with its sign) in 11 lowest reported temperatures of growth, most of all on the nitrides, against 79 K for guessing their median. In 11 temperatures of decomposition, many only bounds and none on Cu or Ni, it was off by 264 K (51%; +264 K), or 135 K (26%; +84 K) with graphite, against 66 K. Those figures count as 650 °C the 2 that didn't grow below that, and the 7 that didn't decompose (1 with graphite)."], "members": [{"member": "NiSi(010)", "note": "Perhaps lower in rev-vdW-DF2, r²SCAN+rVV10, optB88-vdW and RPBE. Any metal from the precursor by itself grows at this compound face's rates, though it would soon cover the face, so such growth may be false. The precursor's carbon has no sink in the model's main runs, so any that stays shuts the face, and limits the growth by assumption. A lack of deposition by the precursor alone, or a window's upper end, is therefore no sign that it's stable. In the other limit, if its carbon can also become graphite with no barrier, which may be too easy, the precursor alone first goes on depositing at 625 °C in rev-vdW-DF2. Only bare C atoms and chains become graphite, so any other fragments can jam the face, and delay that by over 100 K. Near or below the simulated amounts of N*, DFT's layers rebuild the face or react, so their saturation is unsure, and a real face may go on reacting."}, {"member": "NiSi(111)", "note": "None up to 923 K in RPBE. Perhaps lower in rev-vdW-DF2, r²SCAN+rVV10 and optB88-vdW. Any metal from the precursor by itself grows at this compound face's rates, though it would soon cover the face, so such growth may be false. The precursor's carbon has no sink in the model's main runs, so any that stays shuts the face, and limits the growth by assumption. A lack of deposition by the precursor alone, or a window's upper end, is therefore no sign that it's stable. In the other limit, if its carbon can also become graphite with no barrier, which may be too easy, the precursor alone first goes on depositing at 375 °C in rev-vdW-DF2. Only bare C atoms and chains become graphite, so any other fragments can jam the face, and delay that by over 100 K."}, {"member": "NiSi₂(111)", "note": "None up to 923 K in RPBE. With shared crowding, 448 K. Any metal from the precursor by itself grows at this compound face's rates, though it would soon cover the face, so such growth may be false. The precursor's carbon has no sink in the model's main runs, so any that stays shuts the face, and limits the growth by assumption. A lack of deposition by the precursor alone, or a window's upper end, is therefore no sign that it's stable. In the other limit, if its carbon can also become graphite with no barrier, which may be too easy, the precursor alone first goes on depositing at 400 °C in rev-vdW-DF2. Only bare C atoms and chains become graphite, so any other fragments can jam the face, and delay that by over 100 K.", "rev-vdW-DF2": 373.0, "r²SCAN+rVV10": 373.0, "optB88-vdW": 398.0}, {"member": "δ-Ni₂Si(100)", "note": "None up to 923 K in RPBE. Perhaps lower in rev-vdW-DF2. Any metal from the precursor by itself grows at this compound face's rates, though it would soon cover the face, so such growth may be false. At 250 to 275 °C in optB88-vdW the deposit rises in step with the precursor's dose, though the precursor alone deposits almost nothing. That run has only the shared steps, and may crowd the precursor's own O, N or Si differently, so either result may be false. The precursor's carbon has no sink in the model's main runs, so any that stays shuts the face, and limits the growth by assumption. A lack of deposition by the precursor alone, or a window's upper end, is therefore no sign that it's stable. In the other limit, if its carbon can also become graphite with no barrier, which may be too easy, the precursor alone first goes on depositing at 225 °C in rev-vdW-DF2. Only bare C atoms and chains become graphite, so any other fragments can jam the face, and delay that by over 100 K.", "r²SCAN+rVV10": 348.0, "optB88-vdW": 348.0}]}, {"quantity": "the lowest temperature at which the precursor by itself goes on depositing if its carbon can also become graphite with no barrier, in K", "methods_and_checks": ["Our own mean-field simulations of thermal ALD on one face of the film, every 25 °C from 50 to 650 °C, with rate constants from plane-wave DFT: rev-vdW-DF2's structures and vibrations, and each functional's single points. Doses are 10 Pa of the precursor for 2 s and 100 Pa of each co-reactant for 10 s. optB88-vdW is close kin to rev-vdW-DF2, and RPBE has no dispersion, which can give a molecule a false barrier to landing. The model has only the film's own surface and buries free carbon only where a quantity says so, so it can miss the decomposition that ends a real window. It assumes that by-products never return, so that an uphill cycle can run, that a dose of Si or B limits itself, and that just one layer of a compound film can react in a cycle, and mixes freely. It also assumes that H and a co-reactant's own species don't crowd the precursor's, though in DFT's layers they do. Many windows rest on that, so a note gives rev-vdW-DF2's value with shared crowding where it differs. Each cycle has its own list of steps, whose choice can change a carbon-bearing precursor's growth hundreds of times, and decide whether there is any. A full layer can jam, since a step's products need their whole size in it, which can give a false lack of growth. Growth can be very sensitive to those sizes: making one residue 7% smaller cut one cycle's a hundredfold, and giving fragments that differ only in H their own sizes, in place of one, moved some onsets by over 200 K, in several functionals alike. Growth counts as the film's where it's near its composition, the precursor doesn't go on depositing with its residues, and no one foreign solid stays favoured, with over one atom a nm² of its foreign elements on the face, through all the doses (in unlimited growth, the precursor's) of the last cycle, or of most of the last ones where they swing. One usually is after some dose, so a real film may be impure. Growth doesn't count as self-limited where a longer dose of the precursor, or of a co-reactant with Al or Zn, was found to raise the deposit steeply, to several layers. All four functionals put every checked deposition from a halide, a carbonyl or RuO4 too far uphill, by about half of its enthalpy's mean size, so a lack of growth, or etching, may be false even where they agree. This model missed our pass mark against published processes (70% of each outcome right, and temperatures within 50 K, better than guessing their median and 75% in order). So did an earlier version, whose cases guided its changes. It ran at its own doses, on flat faces, and is fitted to no case, but wasn't built blind to any. Growth counted, self-limited or not, at any temperature that the paper tried, unless one foreign solid stayed favoured. The figures are rev-vdW-DF2's. Its new cases are too few for a pass. Of 6 processes that grew the metal, it grew it in 3, but all of those are just old cases with one more dose. In 6 that grew an oxide or a nitride, it grew no metal, but nothing else either. For 7 precursors, its temperatures of decomposition were a mean 219 K from the published ones (42% of the absolute temperature; +162 K with its sign), or 120 K (23%; +40 K) if their carbon can become graphite, against 85 K for guessing their median. Many of the published ones are only upper bounds, and one is disputed. On the old cases, which are no test of the changes, it grew the metal in 19 of the 24 that did (RPBE in 4, and rev-vdW-DF2 in 2 if every adsorbate crowds every other), and wrongly in 3 of the 11 that didn't. It was off by 78 K (16%; +58 K) in 18 lowest reported temperatures of growth, against 47 K for guessing, and by 267 K (50%; +255 K) in 8 of decomposition, or 126 K (24%; +37 K) with graphite, against 86 K. Temperatures outside 50 to 650 °C count as those ends, and without graphite 9 of the 15 precursors didn't decompose below 650 °C. Most of the processes that grew the metal burn the ligands of Ru, Rh or Ir, and none confirms the model's growth from a chloride, or of a silicide or an aluminide. The model also missed our pass mark on published processes for Co, Cu, Ni, Pt, W and four nitrides, with no silicide or aluminide among them. They were listed beforehand, but the model was then changed after runs on closely related cycles, and a few weren't calculated. In rev-vdW-DF2 it grew the metal in 13 of 15 that did (7 if every adsorbate crowds every other, and 4 in RPBE), though two of those were only a Cu precursor's own decomposition. The count stayed at 13 until more of nitrogen's steps were added, which made it 14, but that came after these results had been seen, so the gain is no test. It grew the metal in just 2 of 12 more that had been set aside as poorer tests. It grew a conducting nitride in 2 of 10 that did, and only from 450 °C. Of 28 that gave an oxide, another nitride or nothing, it wrongly grew the conductor in 11 (4 with that crowding), and nothing in 14. With O₂ or O₃ as the only co-reactant, all 12 processes of Co, Cu, Ni and W really gave oxides, but it gave the metal in 7. It was off by a mean 122 K (23% of the absolute temperature; +89 K with its sign) in 11 lowest reported temperatures of growth, most of all on the nitrides, against 79 K for guessing their median. In 11 temperatures of decomposition, many only bounds and none on Cu or Ni, it was off by 264 K (51%; +264 K), or 135 K (26%; +84 K) with graphite, against 66 K. Those figures count as 650 °C the 2 that didn't grow below that, and the 7 that didn't decompose (1 with graphite)."], "members": [{"member": "NiSi(010)", "note": "No temperature can be given in r²SCAN+rVV10 and optB88-vdW. With shared crowding, none. Any metal from the precursor by itself grows at this compound face's rates, though it would soon cover the face, so such growth may be false. The precursor's carbon has no sink in the model's main runs, so any that stays shuts the face, and limits the growth by assumption. A lack of deposition by the precursor alone, or a window's upper end, is therefore no sign that it's stable. In the other limit, if its carbon can also become graphite with no barrier, which may be too easy, the precursor alone first goes on depositing at 625 °C in rev-vdW-DF2. Only bare C atoms and chains become graphite, so any other fragments can jam the face, and delay that by over 100 K. Near or below the simulated amounts of N*, DFT's layers rebuild the face or react, so their saturation is unsure, and a real face may go on reacting.", "rev-vdW-DF2": 898.0}, {"member": "NiSi(111)", "note": "No temperature can be given in RPBE. With shared crowding, none. Any metal from the precursor by itself grows at this compound face's rates, though it would soon cover the face, so such growth may be false. The precursor's carbon has no sink in the model's main runs, so any that stays shuts the face, and limits the growth by assumption. A lack of deposition by the precursor alone, or a window's upper end, is therefore no sign that it's stable. In the other limit, if its carbon can also become graphite with no barrier, which may be too easy, the precursor alone first goes on depositing at 375 °C in rev-vdW-DF2. Only bare C atoms and chains become graphite, so any other fragments can jam the face, and delay that by over 100 K.", "rev-vdW-DF2": 648.0, "r²SCAN+rVV10": 698.0, "optB88-vdW": 673.0}, {"member": "NiSi₂(111)", "note": "No temperature can be given in RPBE. With shared crowding, none. Any metal from the precursor by itself grows at this compound face's rates, though it would soon cover the face, so such growth may be false. The precursor's carbon has no sink in the model's main runs, so any that stays shuts the face, and limits the growth by assumption. A lack of deposition by the precursor alone, or a window's upper end, is therefore no sign that it's stable. In the other limit, if its carbon can also become graphite with no barrier, which may be too easy, the precursor alone first goes on depositing at 400 °C in rev-vdW-DF2. Only bare C atoms and chains become graphite, so any other fragments can jam the face, and delay that by over 100 K.", "rev-vdW-DF2": 673.0, "r²SCAN+rVV10": 698.0, "optB88-vdW": 648.0}, {"member": "δ-Ni₂Si(100)", "note": "No temperature can be given in RPBE. Any metal from the precursor by itself grows at this compound face's rates, though it would soon cover the face, so such growth may be false. At 250 to 275 °C in optB88-vdW the deposit rises in step with the precursor's dose, though the precursor alone deposits almost nothing. That run has only the shared steps, and may crowd the precursor's own O, N or Si differently, so either result may be false. The precursor's carbon has no sink in the model's main runs, so any that stays shuts the face, and limits the growth by assumption. A lack of deposition by the precursor alone, or a window's upper end, is therefore no sign that it's stable. In the other limit, if its carbon can also become graphite with no barrier, which may be too easy, the precursor alone first goes on depositing at 225 °C in rev-vdW-DF2. Only bare C atoms and chains become graphite, so any other fragments can jam the face, and delay that by over 100 K.", "rev-vdW-DF2": 498.0, "r²SCAN+rVV10": 523.0}]}, {"quantity": "the width of the film's window of self-limited growth up to 400 °C, in K (25 for each temperature in it)", "methods_and_checks": ["Our own mean-field simulations of thermal ALD on one face of the film, every 25 °C from 50 to 650 °C, with rate constants from plane-wave DFT: rev-vdW-DF2's structures and vibrations, and each functional's single points. Doses are 10 Pa of the precursor for 2 s and 100 Pa of each co-reactant for 10 s. optB88-vdW is close kin to rev-vdW-DF2, and RPBE has no dispersion, which can give a molecule a false barrier to landing. The model has only the film's own surface and buries free carbon only where a quantity says so, so it can miss the decomposition that ends a real window. It assumes that by-products never return, so that an uphill cycle can run, that a dose of Si or B limits itself, and that just one layer of a compound film can react in a cycle, and mixes freely. It also assumes that H and a co-reactant's own species don't crowd the precursor's, though in DFT's layers they do. Many windows rest on that, so a note gives rev-vdW-DF2's value with shared crowding where it differs. Each cycle has its own list of steps, whose choice can change a carbon-bearing precursor's growth hundreds of times, and decide whether there is any. A full layer can jam, since a step's products need their whole size in it, which can give a false lack of growth. Growth can be very sensitive to those sizes: making one residue 7% smaller cut one cycle's a hundredfold, and giving fragments that differ only in H their own sizes, in place of one, moved some onsets by over 200 K, in several functionals alike. Growth counts as the film's where it's near its composition, the precursor doesn't go on depositing with its residues, and no one foreign solid stays favoured, with over one atom a nm² of its foreign elements on the face, through all the doses (in unlimited growth, the precursor's) of the last cycle, or of most of the last ones where they swing. One usually is after some dose, so a real film may be impure. Growth doesn't count as self-limited where a longer dose of the precursor, or of a co-reactant with Al or Zn, was found to raise the deposit steeply, to several layers. All four functionals put every checked deposition from a halide, a carbonyl or RuO4 too far uphill, by about half of its enthalpy's mean size, so a lack of growth, or etching, may be false even where they agree. This model missed our pass mark against published processes (70% of each outcome right, and temperatures within 50 K, better than guessing their median and 75% in order). So did an earlier version, whose cases guided its changes. It ran at its own doses, on flat faces, and is fitted to no case, but wasn't built blind to any. Growth counted, self-limited or not, at any temperature that the paper tried, unless one foreign solid stayed favoured. The figures are rev-vdW-DF2's. Its new cases are too few for a pass. Of 6 processes that grew the metal, it grew it in 3, but all of those are just old cases with one more dose. In 6 that grew an oxide or a nitride, it grew no metal, but nothing else either. For 7 precursors, its temperatures of decomposition were a mean 219 K from the published ones (42% of the absolute temperature; +162 K with its sign), or 120 K (23%; +40 K) if their carbon can become graphite, against 85 K for guessing their median. Many of the published ones are only upper bounds, and one is disputed. On the old cases, which are no test of the changes, it grew the metal in 19 of the 24 that did (RPBE in 4, and rev-vdW-DF2 in 2 if every adsorbate crowds every other), and wrongly in 3 of the 11 that didn't. It was off by 78 K (16%; +58 K) in 18 lowest reported temperatures of growth, against 47 K for guessing, and by 267 K (50%; +255 K) in 8 of decomposition, or 126 K (24%; +37 K) with graphite, against 86 K. Temperatures outside 50 to 650 °C count as those ends, and without graphite 9 of the 15 precursors didn't decompose below 650 °C. Most of the processes that grew the metal burn the ligands of Ru, Rh or Ir, and none confirms the model's growth from a chloride, or of a silicide or an aluminide. The model also missed our pass mark on published processes for Co, Cu, Ni, Pt, W and four nitrides, with no silicide or aluminide among them. They were listed beforehand, but the model was then changed after runs on closely related cycles, and a few weren't calculated. In rev-vdW-DF2 it grew the metal in 13 of 15 that did (7 if every adsorbate crowds every other, and 4 in RPBE), though two of those were only a Cu precursor's own decomposition. The count stayed at 13 until more of nitrogen's steps were added, which made it 14, but that came after these results had been seen, so the gain is no test. It grew the metal in just 2 of 12 more that had been set aside as poorer tests. It grew a conducting nitride in 2 of 10 that did, and only from 450 °C. Of 28 that gave an oxide, another nitride or nothing, it wrongly grew the conductor in 11 (4 with that crowding), and nothing in 14. With O₂ or O₃ as the only co-reactant, all 12 processes of Co, Cu, Ni and W really gave oxides, but it gave the metal in 7. It was off by a mean 122 K (23% of the absolute temperature; +89 K with its sign) in 11 lowest reported temperatures of growth, most of all on the nitrides, against 79 K for guessing their median. In 11 temperatures of decomposition, many only bounds and none on Cu or Ni, it was off by 264 K (51%; +264 K), or 135 K (26%; +84 K) with graphite, against 66 K. Those figures count as 650 °C the 2 that didn't grow below that, and the 7 that didn't decompose (1 with graphite)."], "members": [{"member": "NiSi(010)", "note": "Any metal from the precursor by itself grows at this compound face's rates, though it would soon cover the face, so such growth may be false. The precursor's carbon has no sink in the model's main runs, so any that stays shuts the face, and limits the growth by assumption. A lack of deposition by the precursor alone, or a window's upper end, is therefore no sign that it's stable. In the other limit, if its carbon can also become graphite with no barrier, which may be too easy, the precursor alone first goes on depositing at 625 °C in rev-vdW-DF2. Only bare C atoms and chains become graphite, so any other fragments can jam the face, and delay that by over 100 K. Growth counts as self-limited at 225 °C in RPBE, though it's unlimited at a lower temperature. Only thresholds tell the two apart, so it may still rise in step with the dose. Near or below the simulated amounts of N*, DFT's layers rebuild the face or react, so their saturation is unsure, and a real face may go on reacting.", "rev-vdW-DF2": 0.0, "r²SCAN+rVV10": 0.0, "optB88-vdW": 0.0, "RPBE": 0.0}, {"member": "NiSi(111)", "note": "Any metal from the precursor by itself grows at this compound face's rates, though it would soon cover the face, so such growth may be false. The precursor's carbon has no sink in the model's main runs, so any that stays shuts the face, and limits the growth by assumption. A lack of deposition by the precursor alone, or a window's upper end, is therefore no sign that it's stable. In the other limit, if its carbon can also become graphite with no barrier, which may be too easy, the precursor alone first goes on depositing at 375 °C in rev-vdW-DF2. Only bare C atoms and chains become graphite, so any other fragments can jam the face, and delay that by over 100 K. Growth counts as self-limited at 625 to 650 °C in rev-vdW-DF2, though it's unlimited at a lower temperature. Only thresholds tell the two apart, so it may still rise in step with the dose.", "rev-vdW-DF2": 0.0, "r²SCAN+rVV10": 0.0, "optB88-vdW": 0.0, "RPBE": 0.0}, {"member": "NiSi₂(111)", "note": "Any metal from the precursor by itself grows at this compound face's rates, though it would soon cover the face, so such growth may be false. The precursor's carbon has no sink in the model's main runs, so any that stays shuts the face, and limits the growth by assumption. A lack of deposition by the precursor alone, or a window's upper end, is therefore no sign that it's stable. In the other limit, if its carbon can also become graphite with no barrier, which may be too easy, the precursor alone first goes on depositing at 400 °C in rev-vdW-DF2. Only bare C atoms and chains become graphite, so any other fragments can jam the face, and delay that by over 100 K.", "rev-vdW-DF2": 0.0, "r²SCAN+rVV10": 0.0, "optB88-vdW": 0.0, "RPBE": 0.0}, {"member": "δ-Ni₂Si(100)", "note": "Any metal from the precursor by itself grows at this compound face's rates, though it would soon cover the face, so such growth may be false. At 250 to 275 °C in optB88-vdW the deposit rises in step with the precursor's dose, though the precursor alone deposits almost nothing. That run has only the shared steps, and may crowd the precursor's own O, N or Si differently, so either result may be false. The precursor's carbon has no sink in the model's main runs, so any that stays shuts the face, and limits the growth by assumption. A lack of deposition by the precursor alone, or a window's upper end, is therefore no sign that it's stable. In the other limit, if its carbon can also become graphite with no barrier, which may be too easy, the precursor alone first goes on depositing at 225 °C in rev-vdW-DF2. Only bare C atoms and chains become graphite, so any other fragments can jam the face, and delay that by over 100 K. Growth counts as self-limited at 250 °C in rev-vdW-DF2; 425 to 650 °C in r²SCAN+rVV10; 225 °C in optB88-vdW, though it's unlimited at a lower temperature. Only thresholds tell the two apart, so it may still rise in step with the dose. At 225 to 250 °C in optB88-vdW the cycles don't settle, but swing, and their mean is given. Such swings need the model's uniform layer, and may not be real. Near or below the simulated amounts of Si*, DFT's layers rebuild the face or react, so their saturation is unsure, and a real face may go on reacting.", "rev-vdW-DF2": 0.0, "r²SCAN+rVV10": 0.0, "optB88-vdW": 0.0, "RPBE": 0.0}], "agreement": {"margin": 25.0, "all methods but RPBE": {"on_each_member's_sign": {"agree": 0, "disagree": 0, "too_close_to_tell": 4}, "on_each_pair's_order": {"agree": 0, "disagree": 0, "too_close_to_tell": 6}}, "all methods": {"on_each_member's_sign": {"agree": 0, "disagree": 0, "too_close_to_tell": 4}, "on_each_pair's_order": {"agree": 0, "disagree": 0, "too_close_to_tell": 6}}, "r²SCAN+rVV10 against rev-vdW-DF2": {"on_each_member's_sign": {"agree": 0, "disagree": 0, "too_close_to_tell": 4}, "on_each_pair's_order": {"agree": 0, "disagree": 0, "too_close_to_tell": 6}, "mean_difference": 0.0, "mean_absolute_difference_as_percent_of_the_mean_size": null, "mean_absolute_difference_in_changes_between_members_as_percent_of_their_mean_size": null}, "optB88-vdW against rev-vdW-DF2": {"on_each_member's_sign": {"agree": 0, "disagree": 0, "too_close_to_tell": 4}, "on_each_pair's_order": {"agree": 0, "disagree": 0, "too_close_to_tell": 6}, "mean_difference": 0.0, "mean_absolute_difference_as_percent_of_the_mean_size": null, "mean_absolute_difference_in_changes_between_members_as_percent_of_their_mean_size": null}, "RPBE against rev-vdW-DF2": {"on_each_member's_sign": {"agree": 0, "disagree": 0, "too_close_to_tell": 4}, "on_each_pair's_order": {"agree": 0, "disagree": 0, "too_close_to_tell": 6}, "mean_difference": 0.0, "mean_absolute_difference_as_percent_of_the_mean_size": null, "mean_absolute_difference_in_changes_between_members_as_percent_of_their_mean_size": null}}}]}